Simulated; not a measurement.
{"film": "amorphous Al–Sn–Zn oxide (Al:Sn:Zn = 1:2:4)", "defect": "an oxygen vacancy", "series": "Oxygen vacancies in amorphous Al–Sn–Zn oxide (Al:Sn:Zn = 1:2:4), from site to site", "method": "Plane-wave PAW DFT in our DFT code, at the one k-point (¼, ¼, ¼) and at the film's own fixed lattice. r²SCAN found the structures, with the middle of a smooth cutoff at 330 eV in the searches and then at 540 eV. HSE06, DD-PBE0 and HISS are single points at those structures, at 510 eV. DD-PBE0 has 1/ε∞ = 0.287 of exact exchange, by the film's calculated ε∞, and HISS is a double range-separated hybrid. An even number of electrons was relaxed without spin, and then tested for a lower magnetic state in r²SCAN, but in the hybrids only at saddles with a narrow gap. \"HSE06, relaxed\" is no single point, but has each structure converged again in HSE06. At each charge DFT relaxed starting structures about the site, and for a full shell that stayed there a learned potential proposed more. The lowest form at the site was taken, which needn't be the lowest in the cell. Where hops were searched, it then settled, step by step, into any lower minimum that it reaches with its electrons kept, either over less than 0.2 eV or, if that minimum is no hop away, by a way no higher than its lowest hop. Values are for the settled form unless they say otherwise. A vacancy lies at that O site of the perfect film which is left over when all O are matched to those by the least movement, so it can move while trapped electrons stay on some of the same metals. An ionised one often settles at another site, and its main level then includes that move. Annealing, which wasn't done, would let an ionised one find lower sites and the glass close up further about it, and so raise its levels. Where no other start held two electrons, some moved metals or an O by 1 to 3 Å to make room for them, and how fast such a form arises is unknown. A hop moves an O or H by over 1.5 Å to another site, or changes what an H is bonded to. It keeps any trapped electrons at every minimum and saddle on its way, and in r²SCAN has a barrier back of at least 0.15 eV. Its barrier is r²SCAN's highest saddle over the start, with no zero-point energy or correction for images. Where it has several, those within 0.1 eV of that one were tested too, and some lower ones, as where its prefactor is large. Its rate adds the waiting time over any of them that lengthens the wait by a quarter or more in some method. An untested one may still be the slowest. A rate is along that one way, and counts no time in any minimum but the start. A hop's end may fall further. A single hop may be undone, so these aren't the activation energies of diffusion. Climbing-image nudged elastic bands (NEBs) ran towards the likeliest neighbouring minima. A saddle was sought at each hump, and any that converged was relaxed down both sides, until saddles, or NEBs with no hump, joined the two ends, or a few rounds had run. The lowest hops found are given, with each sort of end in turn. Rates are from harmonic transition-state theory with quantum modes and no thermal expansion, times Skodje and Truhlar's tunnelling factor for a parabolic barrier. A prefactor is one saddle's rate divided by exp(−barrier/kT), so it includes the zero-point energy, which the barrier leaves out. Every method's rate has r²SCAN's prefactor, in which any other mode within 15 cm⁻¹ of zero counts as 15. The modes are the whole cell's, at the lower cutoff. Structures and charges are r²SCAN's. A metal counts as bonded to O and to H within 2.35 and 2.2 Å for Al, 2.6 and 2.35 Å for Sn and 2.5 and 2.25 Å for Zn. A bond to O is broken or made if it passes that by 0.15 Å on both sides. Coordinates are in Å from the O, the vacant site, the H or the middle of two H.", "film's_making": "The film is modelled by 6 cubic and periodic cells of 165 atoms, with no surface and no hydrogen of their own. They're fully oxidised (Al at +3, Sn at +4, Zn at +2), so no cation dopes them, and they have no carriers. A learned potential cooled each from a melt, at 30 K/ps from 1,900 to 700 K, at no pressure. Its cations began mixed at random, and cells so small can't show whether they would separate. r²SCAN relaxed the cells to zero pressure, though a cube keeps a shear stress, mostly of 1 to 2 GPa, and aged them: it put a vacancy (neutral, and +2) or a proton at each O, or a hydride beside each metal atom, relaxed, undid that and relaxed again, and kept forms that were over 0.04 eV lower with no O–O or metal–metal bond. A wider search can still find lower ones. A sputtered or ALD film isn't made so, and its structure may differ.", "known_errors": "A random sample of defects was repeated, across some tens of amorphous oxides of In or Sn with various other cations. At the same structures, 55 r²SCAN barriers differed in VASP by 0.04 eV (root mean square; 5% of their mean). Against the RPA at the same structures, 227 barriers differed by 14% of their mean in r²SCAN, 8% in HSE06, 7% in DD-PBE0 and 18% in HISS (root mean squares). On average r²SCAN's were 7% lower, and HISS's 7% higher. The following tests are of the same methods in amorphous In–Ga–Zn oxides, and not in this film. At 34 sites r²SCAN's search was repeated with twice the effort and another seed. Of their 50 lowest barriers, 37 stayed within 0.05 eV. The rest moved by a median of 24%, and three several-fold, mostly as the defect began in another form. At the full cutoff and with opposite finite differences, 12 hops' r²SCAN prefactors moved by 0.08 of a decade (root mean square; 20%), but the harmonic approximation itself wasn't tested. Converged again in cells eight times as large, in r²SCAN at the lower cutoff, 61 barriers moved by 0.10 eV (root mean square; 12% of their mean), and most where the defect rearranges the film widely. Nine more had saddles whose filled level lay over r²SCAN's conduction edge or within 0.3 eV of it, and at least four of those ionised. Even with their electrons kept at the defect, the nine fell by 25% on average (17% in HSE06 at those structures), and two by over 75%. ", "lab_check": "Nothing that this method gives for defects in this film has been checked against measurements. Against six measured amorphous oxides with Sn or Mg, HSE06's gaps were on average 31% too narrow, and HISS's and DD-PBE0's 12 and 15% off (root mean squares). What follows is of the same method in oxides of In, Ga and Zn alone. We found no measured barrier or rate that is known to be this defect's, so these values are unchecked. Models of films' anneals and transistors' drift that were built on like calculations have missed their tests against measurements.", "cell": {"atoms": "Al10 Sn20 Zn40 O95", "side_Å": 12.73, "film's_density_g/cm³": 5.56}, "site": "cell 2, site 161 (SnZn2), an O that was chosen at random, apart from its cell's others", "charges": [{"charge": "+2", "start": {"vacant_O_site_in_the_perfect_film": {"its_metals_(and_how_many_O_each_has)": "Zn at 1.95 Å (4 O), Zn at 2.00 Å (5 O), Sn at 2.06 Å (6 O)", "Bader_charge_e": -1.3, "electron's_potential_energy_over_the_mean_at_O_eV": 0.55}}, "search": "9 relaxations at neighbouring places, 15 NEBs and 12 saddles", "hops": [{"hop": "the vacancy moves", "saddles_on_the_way": 1, "film's_change": {"furthest_move": "O by 2.36 Å", "move_over_0.5_Å": "2 O and 3 Zn", "bonds_broken": "1 Sn–O", "bonds_made": "1 Sn–O and 1 Zn–O"}, "saddle": {"its_unstable_mode_moves_most": "O", "moving_O's_metals": "Zn at 1.84 Å (4 O), Zn at 1.89 Å (4 O), Zn at 2.30 Å (5 O)", "atoms_within_3.5_Å_of_the_moving_O_xyz": "O 0.00 0.00 0.00; Zn -1.23 -1.05 -0.89; Zn 0.23 1.86 -0.24; Zn -0.03 -1.69 1.56; O -0.50 -2.82 -0.09; O -0.37 2.46 1.69; O -3.03 0.01 -0.92; O 2.10 2.38 0.26; O 0.04 -0.66 3.25; O 2.49 -2.05 -1.29; Sn 2.35 -0.58 -2.50; Sn 0.20 1.31 3.22", "imaginary_wavenumber_cm⁻¹": 68}, "end": {"metals_about_the_emptied_site": "SnZn2"}, "end_over_the_start_eV": {"r²SCAN": 1.25, "HSE06": 1.29, "DD-PBE0": 1.3, "HISS": 1.39, "HSE06, relaxed": 1.29}, "barrier_eV": {"r²SCAN": 1.57, "HSE06": 1.66, "DD-PBE0": 1.71, "HISS": 1.84, "HSE06, relaxed": 1.66}, "barrier's_range_across_methods": {"eV": 0.27, "percent_of_their_mean": 16}, "zero-point_change_eV": -0.05, "rates": {"100 °C": {"prefactor_THz": 79.0, "log10_of_the_rate_per_second": {"r²SCAN": -7.4, "HSE06": -8.6, "DD-PBE0": -9.1, "HISS": -11.0, "HSE06, relaxed": -8.5}, "range_in_decades": 3.6}, "250 °C": {"prefactor_THz": 69.0, "log10_of_the_rate_per_second": {"r²SCAN": -1.3, "HSE06": -2.2, "DD-PBE0": -2.6, "HISS": -3.9, "HSE06, relaxed": -2.2}, "range_in_decades": 2.6}, "400 °C": {"prefactor_THz": 65.0, "log10_of_the_rate_per_second": {"r²SCAN": 2.0, "HSE06": 1.4, "DD-PBE0": 1.0, "HISS": 0.0, "HSE06, relaxed": 1.4}, "range_in_decades": 2.0}}}, {"hop": "the vacancy moves", "saddles_on_the_way": 2, "film's_change": {"furthest_move": "O by 2.76 Å", "move_over_0.5_Å": "7 O, 5 Zn and 2 Sn", "bonds_broken": "1 Sn–O and 9 Zn–O", "bonds_made": "1 Sn–O and 9 Zn–O"}, "saddle": {"its_unstable_mode_moves_most": "O", "moving_O's_metals": "Zn at 1.95 Å (4 O), Sn at 1.98 Å (5 O)", "atoms_within_3.5_Å_of_the_moving_O_xyz": "O 0.00 0.00 0.00; Zn 1.17 -1.44 0.59; Sn 0.09 1.94 0.39; O -0.89 -0.09 -2.38; Zn 1.11 -0.89 -2.22; Sn -2.30 -1.12 -1.42; O 0.65 1.62 2.37; O 0.02 -2.94 0.91; O 2.31 -0.69 1.96; O -0.25 2.80 -1.40; O 2.17 2.28 0.28; O 1.64 -2.57 -1.18; O -3.08 -1.27 0.36; Zn -0.34 0.37 3.46", "imaginary_wavenumber_cm⁻¹": 100}, "end": {"metals_about_the_emptied_site": "Sn2Zn"}, "end_over_the_start_eV": {"r²SCAN": 1.03, "HSE06": 1.11, "DD-PBE0": 1.16, "HISS": 1.3, "HSE06, relaxed": 1.11}, "barrier_eV": {"r²SCAN": 1.61, "HSE06": 1.65, "DD-PBE0": 1.69, "HISS": 1.78, "HSE06, relaxed": 1.64}, "barrier's_range_across_methods": {"eV": 0.17, "percent_of_their_mean": 10}, "zero-point_change_eV": -0.07, "rates": {"100 °C": {"prefactor_THz": 330.0, "log10_of_the_rate_per_second": {"r²SCAN": -7.2, "HSE06": -7.7, "DD-PBE0": -8.3, "HISS": -9.5, "HSE06, relaxed": -7.6}, "range_in_decades": 2.3}, "250 °C": {"prefactor_THz": 260.0, "log10_of_the_rate_per_second": {"r²SCAN": -1.1, "HSE06": -1.4, "DD-PBE0": -1.8, "HISS": -2.7, "HSE06, relaxed": -1.4}, "range_in_decades": 1.7}, "400 °C": {"prefactor_THz": 240.0, "log10_of_the_rate_per_second": {"r²SCAN": 2.3, "HSE06": 2.1, "DD-PBE0": 1.7, "HISS": 1.1, "HSE06, relaxed": 2.1}, "range_in_decades": 1.3}}}, {"hop": "the vacancy moves", "saddles_on_the_way": 3, "at_the_highest": "a rearrangement on the way", "film's_change": {"furthest_move": "O by 3.08 Å", "move_over_0.5_Å": "8 O and 7 Zn", "bonds_broken": "1 Al–O, 3 Sn–O and 9 Zn–O", "bonds_made": "1 Sn–O and 7 Zn–O"}, "saddle": {"its_unstable_mode_moves_most": "Zn", "moving_O's_metals": "Zn at 1.88 Å (3 O), Zn at 2.03 Å (3 O), Sn at 2.22 Å (5 O)", "atoms_within_3.5_Å_of_the_moving_O_xyz": "O 0.00 0.00 0.00; Zn -0.07 -1.87 0.15; Zn -0.32 -0.01 -2.01; Sn 0.82 1.17 1.70; Sn -1.81 1.94 0.52; O -1.13 1.03 2.25; O 0.17 2.72 0.66; O -2.34 0.04 -2.04; O 1.30 0.57 -2.79; O 2.53 0.23 1.99; O -1.34 -2.99 1.02", "imaginary_wavenumber_cm⁻¹": 54}, "end": {"metals_about_the_emptied_site": "Sn2Zn"}, "end_over_the_start_eV": {"r²SCAN": 1.34, "HSE06": 1.37, "DD-PBE0": 1.38, "HISS": 1.37, "HSE06, relaxed": 1.37}, "barrier_eV": {"r²SCAN": 1.61, "HSE06": 1.68, "DD-PBE0": 1.72, "HISS": 1.81, "HSE06, relaxed": 1.68}, "barrier's_range_across_methods": {"eV": 0.2, "percent_of_their_mean": 12}, "zero-point_change_eV": -0.09, "other_saddles_that_slow_it": [{"over_r²SCAN's_highest_eV": {"r²SCAN": -0.09, "HSE06": -0.1, "DD-PBE0": -0.11, "HISS": -0.16}, "imaginary_wavenumber_cm⁻¹": 22, "zero-point_change_eV": -0.07, "prefactor_THz": {"100 °C": 250.0, "250 °C": 200.0, "400 °C": 180.0}}, {"over_r²SCAN's_highest_eV": {"r²SCAN": -0.12, "HSE06": -0.1, "DD-PBE0": -0.11, "HISS": -0.12}, "imaginary_wavenumber_cm⁻¹": 87, "zero-point_change_eV": -0.06, "prefactor_THz": {"100 °C": 220.0, "250 °C": 180.0, "400 °C": 170.0}}], "rates": {"100 °C": {"prefactor_THz": 1600.0, "log10_of_the_rate_per_second": {"r²SCAN": -6.8, "HSE06": -7.7, "DD-PBE0": -8.2, "HISS": -9.3, "HSE06, relaxed": -7.7}, "range_in_decades": 2.5}, "250 °C": {"prefactor_THz": 1200.0, "log10_of_the_rate_per_second": {"r²SCAN": -0.8, "HSE06": -1.5, "DD-PBE0": -1.9, "HISS": -2.5, "HSE06, relaxed": -1.5}, "range_in_decades": 1.7}, "400 °C": {"prefactor_THz": 1000.0, "log10_of_the_rate_per_second": {"r²SCAN": 2.5, "HSE06": 1.9, "DD-PBE0": 1.7, "HISS": 1.2, "HSE06, relaxed": 2.0}, "range_in_decades": 1.3}}, "notes": ["Its prefactor is unusually large, as the modes are much softer at the saddle. The harmonic rate may be too high.", "Its rates count the other saddles given too, while the barrier and the prefactor beside them are those of r²SCAN's highest alone. A height over it is from single points at both saddles, as the search left them, with spin tested only at a narrow gap. Relaxed HSE06 takes HSE06's."]}]}, {"charge": "0", "start": {"vacant_O_site_in_the_perfect_film": {"its_metals_(and_how_many_O_each_has)": "Zn at 1.95 Å (4 O), Zn at 2.00 Å (5 O), Sn at 2.06 Å (6 O)", "Bader_charge_e": -1.3, "electron's_potential_energy_over_the_mean_at_O_eV": 0.55}, "trapped_electrons": {"of_the_highest_filled_level": "Sn with 3 O has 29% (and gains 0.93 e)"}}, "search": "10 relaxations at neighbouring places, 16 NEBs and 19 saddles", "ionising": "It can give electrons to the conduction band. In r²SCAN the lowest such way found has its top 0.29 eV over the start. That is only an upper bound, and has no rate, since the band lies well over its true edge at this k-point.", "hops": "None with a converged saddle and its electrons trapped all the way was found within about 3.5 eV, which doesn't show that there is none.", "notes": ["The search went on past any minimum in which its electrons stayed on the same two metals, or in the same lone pair of a Sn, Sb or Ge, and counted that as its own site."]}], "note_on_the_runs": "A run of rough relaxations has up to four, with the time of all and the steps of the longest.", "run_times": ["rough r²SCAN relaxations of a search, in our DFT code, 6 runs (164 atoms): 148 to 717 s each on 4 vCPUs (AMD EPYC, AMD EPYC 9755, Intel Xeon).", "rough r²SCAN bands, with their saddles and descents, in our DFT code, 31 runs (164 atoms): 177 to 3,580 s each on 4 vCPUs (AMD EPYC, AMD EPYC 9755, Intel Xeon).", "r²SCAN saddle search and single point, in our DFT code, 4 runs (164 atoms): 581 to 759 s each on 8 vCPUs (Intel Xeon).", "single points in HSE06, DD-PBE0, HISS, with the search for lower states, in our DFT code, 6 runs (164 atoms): 37 to 54 s each on one H100.", "HSE06 saddle search and single point, in our DFT code, 3 runs (164 atoms): 28 to 39 s each on one H100.", "r²SCAN relaxation and single point, in our DFT code, 3 runs (164 atoms): 202 to 675 s each on 8 vCPUs (AMD EPYC 9755, Intel Xeon).", "HSE06 relaxation and single point, in our DFT code, 3 runs (164 atoms): 21 to 31 s each on one H100.", "the whole cell's rough r²SCAN force constants, by finite differences, in our DFT code, 6 runs (164 atoms): 161 to 192 s each on one H100.", "single points in r²SCAN, HSE06, DD-PBE0, HISS, with the search for lower states, in our DFT code, 3 runs (164 atoms): 45 to 46 s each on one H100."]}